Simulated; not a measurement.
{"series": "Competing phases: rock-salt MgO with 8 M for Mg in 16 formula units, with its cations in a quasi-random order, stress-free", "what_changes": "M", "about": "These values are gathered from the members' own records, and the series may have further members that aren't given here. A pair of members is compared in the methods that have both. The methods disagree on it if two put it in opposite orders, each by more than any stated margin, and it's otherwise too close to tell if one is within that margin. Signs are counted likewise. A percentage is null where the mean size is within the margin. Agreement between methods doesn't show that they're right.", "quantities": [{"quantity": "the wurtzite phase's energy over the rock-salt one's, in meV per formula unit", "methods_and_checks": ["DFT in VASP at 0 K, in small ordered cells, from structures that the learned potential PET-MAD proposed. Each functional has its own relaxations, but for HSE06, which is on the r²SCAN+rVV10 structures. Of the checks against measurements that bear on such cells, r²SCAN+rVV10 passed 1 and missed none, as the members' records say. A doped cell is one arrangement in one shape of cell, either of which can decide the sign of a change."], "members": [{"member": "Be", "note": "As the cell repeats, its added Be atoms form an endless network of sites under 4 Å apart. From some starts the learned potential relaxed the rock-salt cell into another structure, which it put about 102 meV per formula unit lower, so that cell is probably only metastable. The rock-salt cell is far from the ideal phase, since no element of its cations has a mean coordination of over 5.1. The wurtzite cell ends in another form in the LDA than in r²SCAN+rVV10 and PBEsol, so their values are for different structures, in which some distances differ by about 0.7 Å or more, even at one volume.", "r²SCAN+rVV10": -53.2, "PBEsol": -55.5, "LDA": -53.0, "HSE06": -61.9}, {"member": "Zn", "note": "As the cell repeats, its added Zn atoms form an endless network of sites under 4 Å apart.", "r²SCAN+rVV10": 58.4, "PBEsol": 5.6, "LDA": 37.7, "HSE06": -41.0}], "agreement": {"margin": 1.5, "all methods": {"on_each_member's_sign": {"agree": 1, "disagree": 1}, "on_each_pair's_order": {"agree": 1, "disagree": 0}}, "PBEsol against r²SCAN+rVV10": {"on_each_member's_sign": {"agree": 2, "disagree": 0}, "on_each_pair's_order": {"agree": 1, "disagree": 0}, "mean_difference": -27.5, "mean_absolute_difference_as_percent_of_the_mean_size": 49.4, "mean_absolute_difference_in_changes_between_members_as_percent_of_their_mean_size": 45.3}, "LDA against r²SCAN+rVV10": {"on_each_member's_sign": {"agree": 2, "disagree": 0}, "on_each_pair's_order": {"agree": 1, "disagree": 0}, "mean_difference": -10.2, "mean_absolute_difference_as_percent_of_the_mean_size": 18.7, "mean_absolute_difference_in_changes_between_members_as_percent_of_their_mean_size": 18.7}, "HSE06 against r²SCAN+rVV10": {"on_each_member's_sign": {"agree": 1, "disagree": 1}, "on_each_pair's_order": {"agree": 1, "disagree": 0}, "mean_difference": -54.0, "mean_absolute_difference_as_percent_of_the_mean_size": 96.9, "mean_absolute_difference_in_changes_between_members_as_percent_of_their_mean_size": 81.3}}}, {"quantity": "its energy over the compounds into which it could split, in meV per formula unit", "methods_and_checks": ["DFT in VASP at 0 K, in small ordered cells, from structures that the learned potential PET-MAD proposed. Each functional has its own relaxations, but for HSE06, which is on the r²SCAN+rVV10 structures. For such cells it has no check against measurements. A doped cell is one arrangement in one shape of cell, either of which can decide the sign of a change."], "members": [{"member": "Be", "note": "As the cell repeats, its added Be atoms form an endless network of sites under 4 Å apart. From some starts the learned potential relaxed the rock-salt cell into another structure, which it put about 102 meV per formula unit lower, so that cell is probably only metastable. The rock-salt cell is far from the ideal phase, since no element of its cations has a mean coordination of over 5.1.", "r²SCAN+rVV10": 374.8, "PBEsol": 355.4, "LDA": 382.8, "HSE06": 351.5}, {"member": "Ca", "note": "As the cell repeats, its added Ca atoms form an endless network of sites under 4 Å apart.", "r²SCAN+rVV10": 239.5, "PBEsol": 198.6, "LDA": 207.3, "HSE06": 234.3}, {"member": "Sr", "note": "As the cell repeats, its added Sr atoms form an endless network of sites under 4 Å apart.", "r²SCAN+rVV10": 428.5, "PBEsol": 373.2, "LDA": 399.1, "HSE06": 395.5}, {"member": "Zn", "note": "As the cell repeats, its added Zn atoms form an endless network of sites under 4 Å apart.", "r²SCAN+rVV10": 71.2, "PBEsol": 101.4, "LDA": 97.1, "HSE06": 127.8}], "agreement": {"margin": 1.5, "all methods": {"on_each_member's_sign": {"agree": 4, "disagree": 0}, "on_each_pair's_order": {"agree": 6, "disagree": 0}}, "PBEsol against r²SCAN+rVV10": {"on_each_member's_sign": {"agree": 4, "disagree": 0}, "on_each_pair's_order": {"agree": 6, "disagree": 0}, "mean_difference": -21.4, "mean_absolute_difference_as_percent_of_the_mean_size": 13.1, "mean_absolute_difference_in_changes_between_members_as_percent_of_their_mean_size": 23.0}, "LDA against r²SCAN+rVV10": {"on_each_member's_sign": {"agree": 4, "disagree": 0}, "on_each_pair's_order": {"agree": 6, "disagree": 0}, "mean_difference": -6.92, "mean_absolute_difference_as_percent_of_the_mean_size": 8.6, "mean_absolute_difference_in_changes_between_members_as_percent_of_their_mean_size": 17.5}, "HSE06 against r²SCAN+rVV10": {"on_each_member's_sign": {"agree": 4, "disagree": 0}, "on_each_pair's_order": {"agree": 6, "disagree": 0}, "mean_difference": -1.23, "mean_absolute_difference_as_percent_of_the_mean_size": 10.6, "mean_absolute_difference_in_changes_between_members_as_percent_of_their_mean_size": 23.8}}}]}